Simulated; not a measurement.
{"series": "On oxides, a metal atom takes 2 Cl and then 1 PEt₃", "what_changes": "the surface", "about": "These values are gathered from the members' own records, and the series may have further members that aren't given here. A pair of members is compared in the methods that have both. The methods disagree on it if two put it in opposite orders, each by more than any stated margin, and it's otherwise too close to tell if one is within that margin. Signs are counted likewise. A percentage is null where the mean size is within the margin. Agreement between methods doesn't show that they're right.", "quantities": [{"quantity": "the energy to take up the last ligand, in eV", "methods_and_checks": ["A model of a step in thermal atomic layer etching. Materials and reagents are varied systematically, so this pair needn't be a known or workable etch. Each value is the energy of its equation's right side less the left, so a large positive one is a very unfavourable step. What isn't in square brackets is a gas. Each gas is the one written molecule, though some would condense or form dimers, as those of Al and Ga do strongly. Plane-wave PAW DFT, with no zero-point terms. Learned potentials proposed the structures, r²SCAN+rVV10 converged them, and any other method is a single point on those. RPBE has no dispersion term, so can put a state that dispersion binds, as it does a large adsorbed molecule, far too high. This sort of step hasn't been checked against measurements on surfaces. With two or more ligands on the atom, one search alone can miss a far lower form. "], "members": [{"member": "bare MgO(100)", "note": "[Mg with 2 Cl, 2 H] + PEt₃ → [Mg with 2 Cl and 1 PEt₃, 2 H]. PEt₃ is triethylphosphine. By a learned potential, the surface with 2 Cl and 1 PEt₃ on its Mg atom and 2 H on its O atoms is metastable by about 0.4 eV.", "r²SCAN+rVV10": -1.12, "HSE06-D3(BJ)": -1.43, "rev-vdW-DF2": -0.93, "RPBE": 0.28, "ωB97M-V": -1.18}, {"member": "bare wurtzite ZnO(10-10)", "note": "[Zn with 2 Cl, 2 H] + PEt₃ → [Zn with 2 Cl and 1 PEt₃, 2 H]. With 2 Cl, a ligand is mainly bonded to a neighbouring Zn atom. With 2 Cl and 1 PEt₃, the Zn atom has moved 4.6 Å from its site, and is already partly removed. PEt₃ is triethylphosphine. By a learned potential, the surface with 2 Cl and 1 PEt₃ on its Zn atom and 2 H on its O atoms is metastable by about 0.6 eV.", "r²SCAN+rVV10": -1.72, "HSE06-D3(BJ)": -1.79, "rev-vdW-DF2": -1.55, "RPBE": -0.43, "ωB97M-V": -1.65}], "agreement": {"margin": 0.03, "all methods but RPBE": {"on_each_member's_sign": {"agree": 2, "disagree": 0}, "on_each_pair's_order": {"agree": 1, "disagree": 0}}, "all methods": {"on_each_member's_sign": {"agree": 1, "disagree": 1}, "on_each_pair's_order": {"agree": 1, "disagree": 0}}, "HSE06-D3(BJ) against r²SCAN+rVV10": {"on_each_member's_sign": {"agree": 2, "disagree": 0}, "on_each_pair's_order": {"agree": 1, "disagree": 0}, "mean_difference": -0.19, "mean_absolute_difference_as_percent_of_the_mean_size": 13.4, "mean_absolute_difference_in_changes_between_members_as_percent_of_their_mean_size": 40.0}, "rev-vdW-DF2 against r²SCAN+rVV10": {"on_each_member's_sign": {"agree": 2, "disagree": 0}, "on_each_pair's_order": {"agree": 1, "disagree": 0}, "mean_difference": 0.18, "mean_absolute_difference_as_percent_of_the_mean_size": 12.7, "mean_absolute_difference_in_changes_between_members_as_percent_of_their_mean_size": 3.3}, "ωB97M-V against r²SCAN+rVV10": {"on_each_member's_sign": {"agree": 2, "disagree": 0}, "on_each_pair's_order": {"agree": 1, "disagree": 0}, "mean_difference": 0.005, "mean_absolute_difference_as_percent_of_the_mean_size": 4.6, "mean_absolute_difference_in_changes_between_members_as_percent_of_their_mean_size": 21.7}, "RPBE against r²SCAN+rVV10": {"on_each_member's_sign": {"agree": 1, "disagree": 1}, "on_each_pair's_order": {"agree": 1, "disagree": 0}, "mean_difference": 1.35, "mean_absolute_difference_as_percent_of_the_mean_size": 94.7, "mean_absolute_difference_in_changes_between_members_as_percent_of_their_mean_size": 18.3}}}, {"quantity": "the energy for the atom to leave with its ligands, in eV", "methods_and_checks": ["A model of a step in thermal atomic layer etching. Materials and reagents are varied systematically, so this pair needn't be a known or workable etch. Each value is the energy of its equation's right side less the left, so a large positive one is a very unfavourable step. What isn't in square brackets is a gas. Each gas is the one written molecule, though some would condense or form dimers, as those of Al and Ga do strongly. Plane-wave PAW DFT, with no zero-point terms. Learned potentials proposed the structures, r²SCAN+rVV10 converged them, and any other method is a single point on those. RPBE has no dispersion term, so can put a state that dispersion binds, as it does a large adsorbed molecule, far too high. This sort of step hasn't been checked against measurements on surfaces. With two or more ligands on the atom, one search alone can miss a far lower form. "], "members": [{"member": "bare MgO(100)", "note": "[Mg with 2 Cl and 1 PEt₃, 2 H] → [vacancy, 2 H] + MgCl₂(PEt₃). By a learned potential, the surface with 2 Cl and 1 PEt₃ on its Mg atom and 2 H on its O atoms is metastable by about 0.4 eV.", "r²SCAN+rVV10": 3.26, "HSE06-D3(BJ)": 3.92, "rev-vdW-DF2": 2.79, "RPBE": 0.92, "ωB97M-V": 3.3}, {"member": "bare wurtzite ZnO(10-10)", "note": "[Zn with 2 Cl and 1 PEt₃, 2 H] → [vacancy, 2 H] + ZnCl₂(PEt₃). With 2 Cl and 1 PEt₃, the Zn atom has moved 4.6 Å from its site, and is already partly removed. By a learned potential, the surface with 2 Cl and 1 PEt₃ on its Zn atom and 2 H on its O atoms is metastable by about 0.6 eV.", "r²SCAN+rVV10": 3.55, "HSE06-D3(BJ)": 3.62, "rev-vdW-DF2": 3.0, "RPBE": 1.09, "ωB97M-V": 3.57}], "agreement": {"margin": 0.03, "all methods but RPBE": {"on_each_member's_sign": {"agree": 2, "disagree": 0}, "on_each_pair's_order": {"agree": 0, "disagree": 1}}, "all methods": {"on_each_member's_sign": {"agree": 2, "disagree": 0}, "on_each_pair's_order": {"agree": 0, "disagree": 1}}, "HSE06-D3(BJ) against r²SCAN+rVV10": {"on_each_member's_sign": {"agree": 2, "disagree": 0}, "on_each_pair's_order": {"agree": 0, "disagree": 1}, "mean_difference": 0.365, "mean_absolute_difference_as_percent_of_the_mean_size": 10.7, "mean_absolute_difference_in_changes_between_members_as_percent_of_their_mean_size": 203.4}, "rev-vdW-DF2 against r²SCAN+rVV10": {"on_each_member's_sign": {"agree": 2, "disagree": 0}, "on_each_pair's_order": {"agree": 1, "disagree": 0}, "mean_difference": -0.51, "mean_absolute_difference_as_percent_of_the_mean_size": 15.0, "mean_absolute_difference_in_changes_between_members_as_percent_of_their_mean_size": 27.6}, "ωB97M-V against r²SCAN+rVV10": {"on_each_member's_sign": {"agree": 2, "disagree": 0}, "on_each_pair's_order": {"agree": 1, "disagree": 0}, "mean_difference": 0.03, "mean_absolute_difference_as_percent_of_the_mean_size": 0.9, "mean_absolute_difference_in_changes_between_members_as_percent_of_their_mean_size": 6.9}, "RPBE against r²SCAN+rVV10": {"on_each_member's_sign": {"agree": 2, "disagree": 0}, "on_each_pair's_order": {"agree": 1, "disagree": 0}, "mean_difference": -2.4, "mean_absolute_difference_as_percent_of_the_mean_size": 70.5, "mean_absolute_difference_in_changes_between_members_as_percent_of_their_mean_size": 41.4}}}, {"quantity": "the energy of the whole removal from this site, in eV", "methods_and_checks": ["A model of a step in thermal atomic layer etching. Materials and reagents are varied systematically, so this pair needn't be a known or workable etch. Each value is the energy of its equation's right side less the left, so a large positive one is a very unfavourable step. What isn't in square brackets is a gas. Each gas is the one written molecule, though some would condense or form dimers, as those of Al and Ga do strongly. Plane-wave PAW DFT, with no zero-point terms. Learned potentials proposed the structures, r²SCAN+rVV10 converged them, and any other method is a single point on those. RPBE has no dispersion term, so can put a state that dispersion binds, as it does a large adsorbed molecule, far too high. This sort of step hasn't been checked against measurements on surfaces. With two or more ligands on the atom, one search alone can miss a far lower form. "], "members": [{"member": "bare MgO(100)", "note": "[surface] + 2 HCl + PEt₃ → [vacancy, 2 H] + MgCl₂(PEt₃).", "r²SCAN+rVV10": -0.24, "HSE06-D3(BJ)": -0.07, "rev-vdW-DF2": -0.13, "RPBE": -0.14, "ωB97M-V": -0.13}, {"member": "bare wurtzite ZnO(10-10)", "note": "[surface] + 2 HCl + PEt₃ → [vacancy, 2 H] + ZnCl₂(PEt₃).", "r²SCAN+rVV10": -2.41, "HSE06-D3(BJ)": -2.45, "rev-vdW-DF2": -2.33, "RPBE": -2.4, "ωB97M-V": -2.39}], "agreement": {"margin": 0.03, "all methods but RPBE": {"on_each_member's_sign": {"agree": 2, "disagree": 0}, "on_each_pair's_order": {"agree": 1, "disagree": 0}}, "all methods": {"on_each_member's_sign": {"agree": 2, "disagree": 0}, "on_each_pair's_order": {"agree": 1, "disagree": 0}}, "HSE06-D3(BJ) against r²SCAN+rVV10": {"on_each_member's_sign": {"agree": 2, "disagree": 0}, "on_each_pair's_order": {"agree": 1, "disagree": 0}, "mean_difference": 0.065, "mean_absolute_difference_as_percent_of_the_mean_size": 7.9, "mean_absolute_difference_in_changes_between_members_as_percent_of_their_mean_size": 9.7}, "rev-vdW-DF2 against r²SCAN+rVV10": {"on_each_member's_sign": {"agree": 2, "disagree": 0}, "on_each_pair's_order": {"agree": 1, "disagree": 0}, "mean_difference": 0.095, "mean_absolute_difference_as_percent_of_the_mean_size": 7.2, "mean_absolute_difference_in_changes_between_members_as_percent_of_their_mean_size": 1.4}, "ωB97M-V against r²SCAN+rVV10": {"on_each_member's_sign": {"agree": 2, "disagree": 0}, "on_each_pair's_order": {"agree": 1, "disagree": 0}, "mean_difference": 0.065, "mean_absolute_difference_as_percent_of_the_mean_size": 4.9, "mean_absolute_difference_in_changes_between_members_as_percent_of_their_mean_size": 4.1}, "RPBE against r²SCAN+rVV10": {"on_each_member's_sign": {"agree": 2, "disagree": 0}, "on_each_pair's_order": {"agree": 1, "disagree": 0}, "mean_difference": 0.055, "mean_absolute_difference_as_percent_of_the_mean_size": 4.2, "mean_absolute_difference_in_changes_between_members_as_percent_of_their_mean_size": 4.1}}}, {"quantity": "the energy of the whole removal from the bulk crystal, in eV", "methods_and_checks": ["A model of a step in thermal atomic layer etching. Materials and reagents are varied systematically, so this pair needn't be a known or workable etch. Each value is the energy of its equation's right side less the left, so a large positive one is a very unfavourable step. What isn't in square brackets is a gas. Each gas is the one written molecule, though some would condense or form dimers, as those of Al and Ga do strongly. Plane-wave PAW DFT, with no zero-point terms. Learned potentials proposed the structures, r²SCAN+rVV10 converged them, and any other method is a single point on those. RPBE has no dispersion term, so can put a state that dispersion binds, as it does a large adsorbed molecule, far too high. This sort of step hasn't been checked against measurements on surfaces. With two or more ligands on the atom, one search alone can miss a far lower form. "], "members": [{"member": "bare MgO(100)", "note": "[Mg's share of the crystal] + 2 HCl + PEt₃ → MgCl₂(PEt₃) + H₂O. It doesn't depend on the face.", "r²SCAN+rVV10": 0.21, "HSE06-D3(BJ)": 0.29, "rev-vdW-DF2": 0.13, "RPBE": -0.36, "ωB97M-V": 0.26}, {"member": "bare wurtzite ZnO(10-10)", "note": "[Zn's share of the crystal] + 2 HCl + PEt₃ → ZnCl₂(PEt₃) + H₂O. It doesn't depend on the face.", "r²SCAN+rVV10": -1.17, "HSE06-D3(BJ)": -1.29, "rev-vdW-DF2": -1.22, "RPBE": -1.64, "ωB97M-V": -1.13}], "agreement": {"margin": 0.03, "all methods but RPBE": {"on_each_member's_sign": {"agree": 2, "disagree": 0}, "on_each_pair's_order": {"agree": 1, "disagree": 0}}, "all methods": {"on_each_member's_sign": {"agree": 1, "disagree": 1}, "on_each_pair's_order": {"agree": 1, "disagree": 0}}, "HSE06-D3(BJ) against r²SCAN+rVV10": {"on_each_member's_sign": {"agree": 2, "disagree": 0}, "on_each_pair's_order": {"agree": 1, "disagree": 0}, "mean_difference": -0.02, "mean_absolute_difference_as_percent_of_the_mean_size": 14.5, "mean_absolute_difference_in_changes_between_members_as_percent_of_their_mean_size": 14.5}, "rev-vdW-DF2 against r²SCAN+rVV10": {"on_each_member's_sign": {"agree": 2, "disagree": 0}, "on_each_pair's_order": {"agree": 1, "disagree": 0}, "mean_difference": -0.065, "mean_absolute_difference_as_percent_of_the_mean_size": 9.4, "mean_absolute_difference_in_changes_between_members_as_percent_of_their_mean_size": 2.2}, "ωB97M-V against r²SCAN+rVV10": {"on_each_member's_sign": {"agree": 2, "disagree": 0}, "on_each_pair's_order": {"agree": 1, "disagree": 0}, "mean_difference": 0.045, "mean_absolute_difference_as_percent_of_the_mean_size": 6.5, "mean_absolute_difference_in_changes_between_members_as_percent_of_their_mean_size": 0.7}, "RPBE against r²SCAN+rVV10": {"on_each_member's_sign": {"agree": 1, "disagree": 1}, "on_each_pair's_order": {"agree": 1, "disagree": 0}, "mean_difference": -0.52, "mean_absolute_difference_as_percent_of_the_mean_size": 75.4, "mean_absolute_difference_in_changes_between_members_as_percent_of_their_mean_size": 7.2}}}]}